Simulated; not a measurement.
{"formula": "AgIrF5", "space_group": "C2/c", "property": "phonon spectrum", "method": {"name": "harmonic phonons by finite displacements in r²SCAN", "program": "The DFT code for the forces and phonopy 4.13 for the interpolation, with our own scripts for the force constants and sums", "known_error": "In our tests of r²SCAN on magnetic insulators, mostly with a U, the highest optical frequency at Γ, without any longitudinal shift, was typically 1% from the measured one and at worst 35% (17 crystals), and the entropy, which lacks the spins' part, up to 22% too low (4)."}, "notes": ["The force constants are from frozen waves at 6 distinct wavevectors, on a superlattice that is at least 12 Å across.", "The LO–TO splitting is from Born charges and ε∞ found by perturbation theory with PBEsol+U, on the crystal as relaxed in PBEsol+U, with a U of 2.5 eV on Ir, so the longitudinal modes and the highest frequency are less sure than the rest.", "The optical frequencies at Γ are without the shift of the longitudinal modes.", "The sums over the modes are given whether or not the crystal survives to each temperature, and leave out anharmonicity, thermal expansion and the spins' part.", "An instability between the calculated wavevectors could be missed, as could a weak one to a uniform strain.", "The Debye temperature is that of a Debye spectrum with the same mean frequency, and can lie far from the usual one, which rests on the sound waves.", "Wavevectors q are in the reciprocal axes of the conventional cell. After ≡ comes the shortest equivalent one.", "The values leave out spin–orbit coupling.", "The remaining notes are on the crystal's structure and ground state.", "The magnetic orders were compared without spin–orbit coupling, which is strong on Ir, and can change which is lowest.", "r²SCAN can choose the wrong magnetic order, or give one to a crystal that really has none."], "caution": "Some of these results are doubtful; see the notes after them.", "structure": {"cell": {"a": 8.823, "b": 9.893, "c": 6.282, "beta": 126.71}, "sites": [["Ag", "4e", 0, 0.1277, 0.25], ["Ir", "4c", 0.25, 0.25, 0], ["F", "4e", 0, 0.6595, 0.25], ["F", "8f", 0.1422, 0.084, 0.0154], ["F", "8f", 0.25, 0.3068, 0.2933]], "relaxed_in": "r²SCAN", "starting_structure": "a guess, made by putting other elements into another crystal's structure, and relaxing or resizing it with learned potentials"}, "values": {"has_imaginary_modes": false, "highest_frequency_cm-1": 615, "optical_frequencies_at_gamma_cm-1": [40, 67, 72, 75, 79, 92, 96, 102, 108, 114, 116, 129, 135, 164, 165, 186, 191, 210, 235, 241, 241, 246, 255, 268, 273, 289, 300, 358, 472, 548, 550, 553, 560, 563, 565, 569, 576, 593, 598], "highest_longitudinal_frequency_at_gamma_cm-1": 600, "frequencies_at_zone_boundary_cm-1": {"q = (1, 0, 0) ≡ (0, 1, 0)": [23, 33, 41, 52, 57, 69, 77, 79, 83, 91, 98, 116, 121, 126, 130, 140, 155, 167, 181, 198, 210, 229, 240, 247, 254, 254, 264, 279, 282, 298, 357, 477, 542, 551, 551, 552, 565, 577, 583, 587, 593, 610], "q = (1, 0, 1/2)": [28, 28, 50, 50, 63, 63, 85, 85, 95, 95, 108, 108, 119, 119, 141, 141, 155, 155, 210, 210, 217, 217, 234, 234, 245, 245, 274, 274, 280, 280, 419, 419, 551, 551, 569, 569, 579, 579, 583, 583, 597, 597], "q = (1/2, 1/2, 1/2)": [30, 42, 54, 57, 64, 65, 72, 74, 88, 92, 94, 98, 109, 122, 125, 159, 162, 169, 186, 202, 217, 235, 238, 242, 248, 253, 265, 269, 289, 296, 357, 475, 547, 552, 552, 560, 571, 571, 580, 591, 593, 615], "q = (1/2, 1/2, 0)": [35, 38, 39, 50, 65, 70, 73, 76, 90, 98, 113, 118, 125, 127, 129, 132, 144, 150, 206, 209, 211, 212, 227, 229, 253, 255, 273, 276, 282, 286, 419, 421, 552, 552, 553, 561, 570, 576, 585, 585, 586, 601], "q = (0, 0, 1/2)": [41, 41, 46, 46, 69, 69, 84, 84, 91, 91, 107, 107, 118, 118, 140, 140, 149, 149, 210, 210, 215, 215, 230, 230, 248, 248, 276, 276, 285, 285, 419, 419, 548, 548, 565, 565, 576, 576, 585, 585, 597, 597]}, "dispersion_cm-1": {"(ζ, 0, 0)": {"ζ = 0": [0, 0, 0, 40, 67, 72, 75, 81, 92, 96, 106, 108, 114, 116, 129, 135, 164, 165, 186, 191, 210, 235, 241, 241, 246, 255, 269, 275, 289, 300, 358, 472, 549, 550, 558, 563, 565, 569, 576, 590, 593, 598], "ζ = 1/2*": [30, 35, 40, 56, 62, 69, 77, 77, 84, 101, 112, 117, 121, 125, 136, 138, 145, 149, 206, 209, 211, 212, 226, 230, 254, 255, 274, 275, 281, 288, 419, 421, 548, 552, 555, 559, 575, 578, 581, 583, 591, 600], "ζ = 1": [23, 33, 41, 52, 57, 69, 77, 79, 83, 91, 98, 116, 121, 126, 130, 140, 155, 167, 181, 198, 210, 229, 240, 247, 254, 254, 264, 279, 282, 298, 357, 477, 542, 551, 551, 552, 565, 577, 583, 587, 593, 610]}, "(0, ζ, 0)": {"ζ = 0": [0, 0, 0, 40, 67, 75, 79, 80, 92, 97, 102, 108, 114, 116, 129, 135, 165, 165, 186, 191, 215, 235, 241, 241, 246, 255, 268, 273, 289, 300, 358, 473, 548, 553, 556, 560, 563, 569, 576, 593, 594, 598], "ζ = 1/2*": [18, 22, 36, 42, 60, 70, 75, 81, 93, 96, 102, 111, 120, 123, 124, 136, 158, 166, 183, 196, 212, 232, 241, 246, 248, 255, 266, 276, 286, 298, 357, 475, 548, 550, 553, 553, 566, 575, 579, 587, 593, 607], "ζ = 1": [23, 33, 41, 52, 57, 69, 77, 79, 83, 91, 98, 116, 121, 126, 130, 140, 155, 167, 181, 198, 210, 229, 240, 247, 254, 254, 264, 279, 282, 298, 357, 477, 542, 551, 551, 552, 565, 577, 583, 587, 593, 610]}, "(0, 0, ζ)": {"ζ = 0": [0, 0, 0, 40, 67, 72, 75, 81, 92, 96, 102, 108, 114, 122, 129, 135, 164, 165, 186, 192, 210, 235, 241, 243, 246, 256, 269, 273, 289, 300, 358, 472, 549, 550, 553, 563, 565, 569, 576, 593, 598, 600], "ζ = 1/4*": [24, 35, 50, 56, 66, 68, 73, 73, 94, 96, 99, 100, 114, 126, 130, 153, 155, 156, 188, 199, 214, 231, 232, 242, 245, 253, 269, 274, 286, 296, 378, 457, 547, 549, 561, 563, 567, 575, 581, 591, 592, 602], "ζ = 1/2": [41, 41, 46, 46, 69, 69, 84, 84, 91, 91, 107, 107, 118, 118, 140, 140, 149, 149, 210, 210, 215, 215, 230, 230, 248, 248, 276, 276, 285, 285, 419, 419, 548, 548, 565, 565, 576, 576, 585, 585, 597, 597]}}, "density_of_states": {"bin_width_cm-1": 40, "percent_of_modes": [4, 14, 12, 11, 4, 10, 11, 5, 0, 1, 1, 2, 0, 8, 14, 2]}, "mean_frequency_cm-1": 266, "mean_frequency_by_element_cm-1": {"Ag": 83, "Ir": 187, "F": 318}, "debye_temperature_of_the_mean_frequency_K": 510, "widest_gap_cm-1": 65, "branch_groups": [{"branches": 18, "range_cm-1": [0, 169], "kinetic_energy_percent": {"F": 44, "Ag": 33, "Ir": 23}}, {"branches": 8, "range_cm-1": [181, 256], "kinetic_energy_percent": {"F": 96}}, {"branches": 4, "range_cm-1": [264, 300], "kinetic_energy_percent": {"F": 86, "Ir": 13}}, {"branches": 2, "range_cm-1": [357, 477], "kinetic_energy_percent": {"F": 89, "Ir": 11}}, {"branches": 10, "range_cm-1": [542, 615], "kinetic_energy_percent": {"F": 92}}], "zero_point_energy_meV_per_atom": 49.4, "vibrational_free_energy_meV_per_atom": {"50 K": 49, "100 K": 45, "200 K": 28, "298 K": 2, "600 K": -116, "1000 K": -329}, "vibrational_entropy_J_per_K_mol_atoms": {"50 K": 4.3, "100 K": 10.7, "200 K": 21.2, "298 K": 29.0, "600 K": 44.8, "1000 K": 57.2}, "isochoric_heat_capacity_J_per_K_mol_atoms": {"50 K": 6.6, "100 K": 12.1, "200 K": 18.1, "298 K": 20.9, "600 K": 23.7, "1000 K": 24.5}, "isochoric_specific_heat_at_298_K_J_per_g_K": 0.371, "mean_on_site_force_constant_N_per_m": {"Ag": 53, "Ir": 765, "F": 153}, "rms_displacement_along_one_axis_at_298_K_Å": null, "rms_displacement_along_one_axis_at_0_K_Å": null, "rms_displacement_by_axis_at_298_K_Å": null}, "ground_state": {"method": "r²SCAN", "program": "dft", "energy_above_hull_meV_per_atom": 0, "magnetic_order": "antiferromagnetic", "kind_of_order_is_decided_in_this_method": false}, "notes_on_the_results": {"notes": ["No mode is imaginary at the wavevectors that were calculated. Between them the interpolation dips to 6i cm⁻¹ in a few modes, which is probably its own error.", "The zone's boundary is listed only where a wave doubles the cell. The softest mode there has 49% of its kinetic energy on Ir, 28% on Ag and 24% on F, and moves the atoms mostly along a.", "The displacements are unsettled and may be far off, and the sums at 50 to 200 K are less sure than the rest, since they rest on the longest waves, which the interpolation makes too soft.", "The forces are those of its calculated antiferromagnetic order at 0 K.", "The dispersion's lines are in the reciprocal axes of the conventional cell, and run from Γ up to the wave that doubles the primitive cell. A point with * is interpolated, which is least sure for the lowest branches, and can make a real mode imaginary. At ζ = 0 the longitudinal modes have their shift for that direction. Here the interpolation may well make the lowest modes too soft.", "The remaining notes are on the crystal's structure and ground state.", "The magnetic order is undecided, since the lowest states are too close to rank with confidence.", "Without a U, the gap in r²SCAN of a compound with moments on an open d shell can be several times too narrow."]}, "run_times": {"this_property": ["r²SCAN single point, 108 runs (spin-polarised): from 39 s (28 atoms, 144 k-points) to 4.6 min (56 atoms, 72 k-points) on 16 vCPUs, summing to 3.3 h.", "PBEsol+U single point, 2 runs (28 atoms, 24 k-points, spin-polarised): 19 s each on 4 vCPUs (AMD EPYC).", "PBEsol+U single point (28 atoms, 96 k-points, spin-polarised): 21 s on 16 vCPUs (AMD EPYC).", "PBEsol+U search for the lowest filling of the orbitals (28 atoms, 6 k-points, spin-polarised, light settings): 82 s on 4 vCPUs (AMD EPYC).", "PBEsol+U relaxation, 2 runs (28 atoms, spin-polarised): 22 s (84 k-points, 2 steps) and 51 s (40 k-points, 8 steps) on 16 vCPUs (AMD EPYC).", "PBEsol+U single point with band energies, 2 runs (28 atoms, 84 k-points, spin-polarised): 32 s (bands at 56 k-points) and 47 s (bands at 123 k-points) on 16 vCPUs (AMD EPYC).", "PBEsol+U DFPT permittivity and Born charges with their ground state (28 atoms, 84 k-points, further k-points of its own for the field's response, spin-polarised): 3.7 min on 16 vCPUs (AMD EPYC).", "phonopy, phonon spectrum and thermal properties from given force constants (14 atoms): 6 s on 4 vCPUs (AMD EPYC).", "phonopy, phonon density of states from given force constants (14 atoms): 3 s on 4 vCPUs (AMD EPYC).", "phonopy, phonon dispersion from given force constants (14 atoms): 2 s on 4 vCPUs (AMD EPYC).", "Together these used 54 vCPU-hours."]}}